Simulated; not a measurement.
{"formula": "La3Ag2Sn4", "space_group": "C2/m", "property": "Bader charges", "method": {"name": "r²SCAN, with Bader's analysis of the density", "program": "our DFT code", "known_error": "In our tests on over 100 crystals, our DFT code's and VASP's mean charges of an element differed by 0.01 e in the median, and by about 0.3 e at most, in perchlorates, where our DFT code's match a calculation with all the electrons."}, "notes": ["A Bader charge is not an oxidation state: in a salt it's usually smaller, and in an alloy it also counts how the atoms share the space.", "Our own script averages the atoms' charges, and gives any maximum of the density on a bond between two like atoms of a non-metal or metalloid to those atoms.", "Electrons between the atoms, as in an electride, count as an atom's unless the density has a maximum there.", "The values leave out spin–orbit coupling."], "structure": {"cell": {"a": 11.904, "b": 4.793, "c": 9.201, "beta": 105.66}, "sites": [["La", "2a", 0, 0, 0], ["La", "4i", 0.339, 0, 0.33], ["Ag", "4i", 0.3837, 0, 0.7116], ["Sn", "4i", 0.0662, 0, 0.3913], ["Sn", "4i", 0.2946, 0, 0.9515]], "relaxed_in": "r²SCAN", "starting_structure": "a guess, made by putting other elements into a structure that a learned potential had relaxed, and scaling its cell"}, "values": {"mean_charges_e": {"La": 1.48, "Ag": -0.62, "Sn": -0.8}, "mean_basin_volumes_Å3": {"La": 25.0, "Ag": 24.8, "Sn": 32.0}}, "ground_state": {"method": "r²SCAN", "program": "our DFT code", "energy_above_hull_meV_per_atom": 22, "magnetic_order": "none"}, "run_times": {"this_property": ["Our DFT code, r²SCAN single point with Bader charges (9 atoms, 432 k-points): 28 s on 16 vCPUs (Intel Xeon)."]}}